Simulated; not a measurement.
{"film": "amorphous In₂O₃", "defect": "an oxygen vacancy", "series": "Oxygen vacancies in amorphous In₂O₃, from site to site", "method": "Plane-wave PAW DFT in our DFT code, at the one k-point (¼, ¼, ¼) and at the film's own fixed lattice. r²SCAN found the structures, with the middle of a smooth cutoff at 330 eV in the searches and then at 540 eV. HSE06, DD-PBE0 and HISS are single points at those structures, at 510 eV. DD-PBE0 has 1/ε∞ = 0.243 of exact exchange, by the film's calculated ε∞, and HISS is a double range-separated hybrid. An even number of electrons was relaxed without spin, and then tested for a lower magnetic state in r²SCAN, but in the hybrids only at saddles with a narrow gap. \"HSE06, relaxed\" is no single point, but has each structure converged again in HSE06. At each charge DFT relaxed starting structures about the site, and for a full shell that stayed there a learned potential proposed more. The lowest form at the site was taken, which needn't be the lowest in the cell. Where hops were searched, it then settled, step by step, into any lower minimum that it reaches with its electrons kept, either over less than 0.2 eV or, if that minimum is no hop away, by a way no higher than its lowest hop. Values are for the settled form unless they say otherwise. A vacancy lies at that O site of the perfect film which is left over when all O are matched to those by the least movement, so it can move while trapped electrons stay on some of the same metals. An ionised one often settles at another site, and its main level then includes that move. Annealing, which wasn't done, would let an ionised one find lower sites and the glass close up further about it, and so raise its levels. A hop moves an O or H by over 1.5 Å to another site, or changes what an H is bonded to. It keeps any trapped electrons at every minimum and saddle on its way, and in r²SCAN has a barrier back of at least 0.15 eV. Its barrier is r²SCAN's highest saddle over the start, with no zero-point energy or correction for images. Where it has several, those within 0.1 eV of that one were tested too, and some lower ones, as where its prefactor is large. Its rate adds the waiting time over any of them that lengthens the wait by a quarter or more in some method. An untested one may still be the slowest. A rate is along that one way, and counts no time in any minimum but the start. A hop's end may fall further. A single hop may be undone, so these aren't the activation energies of diffusion. Climbing-image nudged elastic bands (NEBs) ran towards the likeliest neighbouring minima. A saddle was sought at each hump, and any that converged was relaxed down both sides, until saddles, or NEBs with no hump, joined the two ends, or a few rounds had run. The lowest hops found are given, with each sort of end in turn. Rates are from harmonic transition-state theory with quantum modes and no thermal expansion, times Skodje and Truhlar's tunnelling factor for a parabolic barrier. A prefactor is one saddle's rate divided by exp(−barrier/kT), so it includes the zero-point energy, which the barrier leaves out. Every method's rate has r²SCAN's prefactor, in which any other mode within 15 cm⁻¹ of zero counts as 15. The modes are the whole cell's, at the lower cutoff. Structures and charges are r²SCAN's. In, Ga and Zn count as bonded to O within 2.65, 2.35 and 2.5 Å, and to H within 2.45, 2.2 and 2.25. A bond to O is broken or made if it passes that by 0.15 Å on both sides. Coordinates are in Å from the O, the vacant site, the H or the middle of two H.", "film's_making": "The film is modelled by 7 cubic, periodic and stoichiometric cells of 180 atoms, with no surface and no hydrogen of their own. A learned potential cooled each from a melt, at 30 K/ps from 1,900 to 700 K, at no pressure. Most compositions were cooled more slowly, but those like this one then tend to crystallise. 5 more of this film's cells were dropped for beginning to crystallise. r²SCAN relaxed the cells to zero pressure, though a cube keeps a shear stress of about 1 GPa, and aged them: it put a vacancy (neutral, and +2) or a proton at each O, or a hydride beside each metal atom, relaxed, undid that and relaxed again, and kept any form that was over 0.04 eV lower with no O–O or metal–metal bond. A wider search can still find lower ones. A sputtered or ALD film isn't made so, and its structure may differ.", "known_errors": "At 34 sites r²SCAN's search was repeated with twice the effort and another seed. Of their 50 lowest barriers, 37 stayed within 0.05 eV. The rest moved by a median of 24%, and three several-fold, mostly as the defect began in another form. At the full cutoff and with opposite finite differences, 12 hops' r²SCAN prefactors moved by 0.08 of a decade (root mean square; 20%), but the harmonic approximation itself wasn't tested. Converged again in cells eight times as large, in r²SCAN at the lower cutoff, 61 barriers moved by 0.10 eV (root mean square; 12% of their mean), and most where the defect rearranges the film widely. Nine more had saddles whose filled level lay over r²SCAN's conduction edge or within 0.3 eV of it, and at least four of those ionised. Even with their electrons kept at the defect, the nine fell by 25% on average (17% in HSE06 at those structures), and two by over 75%. At the same structures, 31 r²SCAN barriers differed in VASP by 0.05 eV (root mean square; 6%). Against the RPA at the same structures, 36 barriers of defects with H were on average 12% lower in r²SCAN, and 7 to 8% in HSE06 and DD-PBE0, while HISS's scattered by 12%. For 24 of bare vacancies, the root mean square difference was 5% in HSE06 and DD-PBE0, 10% in r²SCAN and 14% in HISS. ", "lab_check": "We found no measured barrier or rate that is known to be this defect's, so these values are unchecked. Models of films' anneals and transistors' drift that were built on like calculations have missed their tests against measurements.", "cell": {"atoms": "In72 O108", "side_Å": 13.44, "film's_density_g/cm³": 6.77}, "site": "cell 4, site 116 (In4), an O that was chosen at random, apart from its cell's others", "charges": [{"charge": "+2", "start": {"vacant_O_site_in_the_perfect_film": {"its_metals_(and_how_many_O_each_has)": "In at 2.15 Å (5 O), In at 2.17 Å (6 O), In at 2.20 Å (5 O), In at 2.33 Å (6 O)", "Bader_charge_e": -1.29, "electron's_potential_energy_over_the_mean_at_O_eV": -0.35}}, "search": "22 relaxations at neighbouring places, 55 NEBs and 66 saddles", "hops": [{"hop": "the vacancy moves", "saddles_on_the_way": 2, "at_the_highest": "a rearrangement on the way", "film's_change": {"furthest_move": "O by 1.79 Å", "move_over_0.5_Å": "5 O and 4 In", "bonds_broken": "6 In–O", "bonds_made": "12 In–O"}, "saddle": {"its_unstable_mode_moves_most": "O", "moving_O's_metals": "In at 2.10 Å (6 O), In at 2.11 Å (5 O), In at 2.43 Å (6 O), In at 2.47 Å (5 O)", "atoms_within_3.5_Å_of_the_moving_O_xyz": "O 0.00 0.00 0.00; In -1.94 0.69 0.39; In 1.58 -0.85 -1.10; In 0.73 2.29 -0.36; In 0.43 -0.24 2.42; O 1.36 1.57 1.64; O 2.15 1.19 -1.37; O -0.91 2.59 0.95; O 0.29 -2.68 -1.11; O -1.89 -0.53 2.16; O -2.77 -1.27 -0.46; In -1.57 0.21 -2.73; O -2.82 1.29 -1.48", "imaginary_wavenumber_cm⁻¹": 137}, "end": {"metals_about_the_emptied_site": "In4"}, "end_over_the_start_eV": {"r²SCAN": -1.21, "HSE06": -1.1, "DD-PBE0": -1.11, "HISS": -1.08}, "barrier_eV": {"r²SCAN": 0.22, "HSE06": 0.38, "DD-PBE0": 0.37, "HISS": 0.5}, "barrier's_range_across_methods": {"eV": 0.27, "percent_of_their_mean": 75}, "zero-point_change_eV": -0.04, "rates": {"100 °C": {"prefactor_THz": 0.78, "log10_of_the_rate_per_second": {"r²SCAN": 8.9, "HSE06": 6.8, "DD-PBE0": 6.9, "HISS": 5.2}, "range_in_decades": 3.7}, "250 °C": {"prefactor_THz": 0.63, "log10_of_the_rate_per_second": {"r²SCAN": 9.6, "HSE06": 8.2, "DD-PBE0": 8.2, "HISS": 7.0}, "range_in_decades": 2.6}, "400 °C": {"prefactor_THz": 0.58, "log10_of_the_rate_per_second": {"r²SCAN": 10.1, "HSE06": 9.0, "DD-PBE0": 9.0, "HISS": 8.0}, "range_in_decades": 2.1}}}, {"hop": "the vacancy moves", "saddles_on_the_way": 2, "film's_change": {"furthest_move": "O by 2.60 Å", "move_over_0.5_Å": "24 O and 7 In", "bonds_broken": "14 In–O", "bonds_made": "16 In–O"}, "saddle": {"its_unstable_mode_moves_most": "O", "moving_O's_metals": "In at 2.01 Å (6 O), In at 2.01 Å (4 O)", "atoms_within_3.5_Å_of_the_moving_O_xyz": "O 0.00 0.00 0.00; In 0.22 -0.79 1.84; In 0.78 -0.92 -1.61; O 1.54 2.15 -0.84; O -0.69 -2.63 0.84; In -2.67 0.79 0.83; O 1.19 1.31 2.34; O -1.47 0.60 2.55; O -0.38 -0.08 -3.07; In 2.65 1.42 0.84; O -1.60 2.69 0.67; In -1.88 1.13 -2.61; In -0.09 3.39 -0.57", "imaginary_wavenumber_cm⁻¹": 88}, "end": {"metals_about_the_emptied_site": "In3"}, "end_over_the_start_eV": {"r²SCAN": -1.06, "HSE06": -0.79, "DD-PBE0": -0.81, "HISS": -0.63}, "barrier_eV": {"r²SCAN": 0.47, "HSE06": 0.57, "DD-PBE0": 0.56, "HISS": 0.63}, "barrier's_range_across_methods": {"eV": 0.16, "percent_of_their_mean": 29}, "zero-point_change_eV": -0.04, "rates": {"100 °C": {"prefactor_THz": 35.0, "log10_of_the_rate_per_second": {"r²SCAN": 7.2, "HSE06": 5.9, "DD-PBE0": 6.0, "HISS": 5.1}, "range_in_decades": 2.2}, "250 °C": {"prefactor_THz": 33.0, "log10_of_the_rate_per_second": {"r²SCAN": 9.0, "HSE06": 8.0, "DD-PBE0": 8.1, "HISS": 7.5}, "range_in_decades": 1.6}, "400 °C": {"prefactor_THz": 32.0, "log10_of_the_rate_per_second": {"r²SCAN": 10.0, "HSE06": 9.3, "DD-PBE0": 9.3, "HISS": 8.8}, "range_in_decades": 1.2}}}, {"hop": "the vacancy moves", "saddles_on_the_way": 1, "film's_change": {"furthest_move": "O by 2.44 Å", "move_over_0.5_Å": "6 O and 1 In", "bonds_broken": "5 In–O", "bonds_made": "6 In–O"}, "saddle": {"its_unstable_mode_moves_most": "O", "moving_O's_metals": "In at 2.02 Å (6 O), In at 2.04 Å (5 O), In at 2.50 Å (5 O)", "atoms_within_3.5_Å_of_the_moving_O_xyz": "O 0.00 0.00 0.00; In 0.96 -1.19 1.32; In -1.25 0.07 -1.61; In -1.80 0.58 1.63; O 0.09 0.43 2.61; O -2.79 0.60 -0.26; In 2.70 0.82 -0.54; O -0.79 2.11 -1.98; O 2.81 -1.09 0.29; O -0.42 -2.98 0.42; O -1.33 2.62 1.01; O 2.30 2.13 0.97; In 0.48 2.64 2.04; O -0.36 -0.68 -3.29; O 2.12 1.11 -2.47", "imaginary_wavenumber_cm⁻¹": 135}, "end": {"metals_about_the_emptied_site": "In4"}, "end_over_the_start_eV": {"r²SCAN": -1.6, "HSE06": -1.55, "DD-PBE0": -1.56, "HISS": -1.61}, "barrier_eV": {"r²SCAN": 0.56, "HSE06": 0.51, "DD-PBE0": 0.52, "HISS": 0.46}, "barrier's_range_across_methods": {"eV": 0.1, "percent_of_their_mean": 20}, "zero-point_change_eV": 0.01, "rates": {"100 °C": {"prefactor_THz": 1.5, "log10_of_the_rate_per_second": {"r²SCAN": 4.6, "HSE06": 5.3, "DD-PBE0": 5.2, "HISS": 6.0}, "range_in_decades": 1.4}, "250 °C": {"prefactor_THz": 1.7, "log10_of_the_rate_per_second": {"r²SCAN": 6.9, "HSE06": 7.3, "DD-PBE0": 7.3, "HISS": 7.8}, "range_in_decades": 1.0}, "400 °C": {"prefactor_THz": 1.8, "log10_of_the_rate_per_second": {"r²SCAN": 8.1, "HSE06": 8.4, "DD-PBE0": 8.4, "HISS": 8.8}, "range_in_decades": 0.8}}, "notes": ["At the end, relaxing in HSE06 led to another structure, with a move of 0.6 Å, so that has no value."]}], "notes": ["At the start, relaxing in HSE06 led to another structure, with a move of 1.0 Å, so that has no value."]}, {"charge": "0", "start": {"vacant_O_site_in_the_perfect_film": {"its_metals_(and_how_many_O_each_has)": "In at 2.15 Å (5 O), In at 2.17 Å (6 O), In at 2.20 Å (5 O), In at 2.33 Å (6 O)", "Bader_charge_e": -1.29, "electron's_potential_energy_over_the_mean_at_O_eV": -0.35}, "trapped_electrons": {"of_the_highest_filled_level": "In with 3 O has 20% (and gains 0.66 e), In with 5 O has 11% (and gains 0.37 e)", "closest_of_those_metals": "In–In at 2.87 Å, against 3.71 in the perfect film"}}, "search": "15 relaxations at neighbouring places, 17 NEBs and 12 saddles", "ionising": "It can give electrons to the conduction band. In r²SCAN the lowest such way found has its top 0.29 eV over the start. That is only an upper bound, and has no rate, since the band lies well over its true edge at this k-point.", "hops": "None with a converged saddle and its electrons trapped all the way was found within about 3.5 eV, which doesn't show that there is none."}], "note_on_the_runs": "A run of rough relaxations has up to four, with the time of all and the steps of the longest.", "run_times": ["rough r²SCAN relaxations of a search, in our DFT code, 11 runs (179 atoms): 198 to 680 s each on 8 vCPUs (AMD EPYC, Intel Xeon).", "rough r²SCAN bands, with their saddles and descents, in our DFT code, 72 runs (179 atoms): 156 to 2,756 s each on 8 vCPUs (AMD EPYC, Intel Xeon).", "r²SCAN saddle search and single point, in our DFT code, 3 runs (179 atoms): 232 to 663 s each on 8 vCPUs (AMD EPYC).", "single points in HSE06, DD-PBE0, HISS, with the search for lower states, in our DFT code, 5 runs (179 atoms): 36 to 39 s each on one H200.", "HSE06 saddle search and single point, in our DFT code, 3 runs (179 atoms): 30 to 36 s each on one H200.", "r²SCAN relaxation and single point, in our DFT code, 4 runs (179 atoms): 185 to 523 s each on 8 vCPUs (AMD EPYC).", "HSE06 relaxation and single point, in our DFT code, 3 runs (179 atoms): 24 to 29 s each on one H200.", "the whole cell's rough r²SCAN force constants, by finite differences, in our DFT code, 4 runs (179 atoms): 195 to 217 s each on one H200.", "single points in HSE06, DD-PBE0, HISS, with the search for lower states, in our DFT code (179 atoms): 44 s on one H100."]}